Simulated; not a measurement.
{"material": "Fm-3m Cu(100) on I4₁/a CaZnF₄(001)", "family": "metals on semiconductors and insulators", "design": {"substrate": "CaZnF4", "film": "Cu", "fit": 1}, "method": "One abrupt interface between two stoichiometric slabs in vacuum, at 0 K, with the film strained to the substrate. Indices are on the axes of each space group's standard setting. Each crystal was relaxed beforehand in r²SCAN+rVV10 in VASP. The learned potential PET-MAD ranked its faces and endings, and with D3 chose the arrangement, and but for magnetic metals and some other magnets set the film's thinning and inner displacements and each slab's far face, which DFT holds as they are. r²SCAN+rVV10 in our DFT code (PAW, 480 eV, dipole correction) relaxed up to 6 Å on each side of the interface, and the same atoms of each slab alone, for up to three pairs of endings. The values are those of the pair with the highest work of separation less the cost of its two cuts, which is the potential's less what the bare slabs gain in DFT. Band edges are those of the unstrained bulk crystals in HSE06, plus any spin–orbit shift from r²SCAN in VASP, lined up by the atoms' potentials in each slab's middle, and followed to the interface along any field there.", "check_against_measurements": {"summary": "The barriers were compared with published measurements on 249 pairs, whatever face was measured and with a pair's two barriers related by its measured gap, and were 0.45 eV off for electrons and 0.53 for holes (root mean square), with the largest misses on wide gaps. Their differences between two substrates under one metal beat predicting none, though for electrons only narrowly without the gaps of over 5 eV, but those between two metals on one substrate didn't: they were 0.44 eV off against 0.38, though 70% of those measured at 0.2 eV or more had the right sign. The works were compared with those of 62 pairs, mostly from liquid drops on ceramics or glass and then raised by 28% (the median by which the solid metals' calculated surface energies exceed their liquids' measured surface tensions), and were 0.76 J/m² too high on average, most of all on nitrides, SiC and diamond, and their differences were worse than predicting none (1.04 against 0.54 J/m²). The dipole is unchecked. Where two metals' barriers were calculated to differ by 0.65 eV or more, the measured difference was typically a third of that, so a ranking of metals is the calculation's, and may not hold in real contacts. The 25 electron barriers that were calculated at 0.6 eV or less, with 1.5 eV or more for holes, were 0.5 eV too low on average. About a fifth of the library was added after this comparison: most of its magnets, ordered alloys and semimetals, every crystal of over 24 atoms, and those with Pr, Nd or a noble gas. Eleven electron barriers with those metals, seven of them Cr's, were then 0.77 eV off, or 0.43 without Cr on BN, which was 2.2 eV too low. Three more were stopped unfinished.", "properties": {"electron barrier": {"bar": "missed, with an error in a change of substrate of 0.63 eV, against a bar of 0.40 and 1.31 for predicting no change", "least_change_taken_as_resolved": "0.65 eV"}, "hole barrier": {"bar": "missed, with an error in a change of substrate of 0.80 eV, against a bar of 0.40 and 1.71 for predicting no change", "least_change_taken_as_resolved": "0.8 eV"}}, "failed": {"a barrier's change between two metals on one substrate": "an error of 0.44 eV, against a bar of 0.40 and 0.38 for predicting no change", "work of separation": "an error in a change of 1.04 J/m², against a bar of 0.45 and 0.54 for predicting no change"}}, "warnings": ["Nothing tests how far the two crystals would react in time, or whether this interface could be grown. Other faces, endings or oxygen contents can give very different values."], "caution": "Some of these results are doubtful; see the notes after them.", "substrate": {"formula": "CaZnF4", "space_group": "I4_1/a", "lattice_lengths_A": [5.239, 5.239, 10.921], "face": "(001)", "cells_in_the_ending": 1, "outer_planes_before_relaxing": "F₂, CaZn at 1.0 Å, F₂ at 2.0 Å, F₂ at 2.7 Å", "on_the_relaxed_bare_face": "each element's outermost atom lies at a depth of 0.0 Å for F, 0.8 Å for Zn and 1.0 Å for Ca", "hse06_gap_eV": 7.82, "r2scan_rvv10_gap_without_spin_orbit_coupling_eV": 6.02, "spin_orbit_coupling_included": true, "bare_ionisation_energy_eV": 10.4, "bare_electron_affinity_eV": 2.58}, "film": {"formula": "Cu", "space_group": "Fm-3m", "lattice_lengths_A": [3.569, 3.569, 3.569], "face": "(100)", "cells_in_the_ending": 1, "outer_planes_before_relaxing": "Cu, Cu at 1.8 Å", "note": "The lattice lengths are the unstrained crystal's, and the bare levels the strained film's.", "bare_work_function_eV": 4.47}, "fit": "4 cells of Cu(100) on 1 of CaZnF₄(001), with [01-1] along [100], in 27.5 Å² and 70 atoms; the film is strained by +3.8% and +3.8% in the plane and −5.7% along its normal", "values": {"electron_barrier_eV": 1.44, "hole_barrier_eV": 6.38, "work_of_separation_J_per_m2": 0.58, "shortest_distance_across_A": 2.18, "interface_dipole_eV": 0.45}, "standard_errors": {}, "definitions": {"electron_barrier_eV": "The substrate's conduction edge less the Fermi level.", "hole_barrier_eV": "The Fermi level less the substrate's valence edge.", "work_of_separation_J_per_m2": "The energy to part the interface into two relaxed slabs, with the film still strained.", "shortest_distance_across_A": "The shortest distance between an atom of the substrate and one of the film.", "interface_dipole_eV": "How far joining raises the film's levels against the substrate's, from where a common vacuum level puts them."}, "search": ["the learned potential PET-MAD, with D3's dispersion, relaxed 32 placings, and has a work of separation of 0.88 J/m² for this one", "CaZnF₄ ends, before relaxing and in one cell of its face, in F₂, CaZn at 1.0 Å, F₂ at 2.0 Å, F₂ at 2.7 Å"], "other_endings": [], "bonding": "shortest distance across 2.18 Å (Cu–F, the film's atom first); contacts within 1.17 times their covalent radii and 0.7 Å of both atoms' shortest: Cu–F 7.3 per nm² at 2.18–2.19 Å", "structure": {"cell_A": [[5.239, 0.0, 0.0], [0.0, 5.239, 0.0], [0.0, 0.0, 44.8]], "symbols": "F F Ca Zn F F F F Ca Zn F F F F Ca Zn F F F F Ca Zn F F F F Ca Zn F F F F Ca Zn F F F F Ca Zn F F Cu Cu Cu Cu Cu Cu Cu Cu Cu Cu Cu Cu Cu Cu Cu Cu Cu Cu Cu Cu Cu Cu Cu Cu Cu Cu Cu Cu", "substrate_atoms": 42, "positions_from_the_learned_potential_A": [[4.13, 3.94, 7.25], [1.11, 1.3, 7.25], [2.62, 2.62, 8.25], [5.24, 0.0, 8.05], [3.88, 0.94, 9.1], [1.35, 4.3, 9.1], [1.39, 1.71, 10.01], [3.85, 3.54, 10.01], [2.62, 0.0, 10.91], [5.24, 2.62, 10.97], [0.95, 4.0, 11.92], [4.29, 1.24, 11.92], [1.66, 1.27, 12.68], [3.57, 3.97, 12.68], [0.0, 0.0, 13.68], [2.62, 2.62, 13.68], [1.27, 3.57, 14.68], [3.97, 1.66, 14.68], [3.97, 4.28, 15.41], [1.27, 0.95, 15.41], [0.0, 2.62, 16.41], [2.62, 0.0, 16.41], [3.57, 1.35, 17.41], [1.66, 3.89, 17.41], [4.28, 3.89, 18.14], [0.95, 1.35, 18.14], [2.62, 2.62, 19.14], [0.0, 0.0, 19.14], [3.89, 0.95, 20.14], [1.35, 4.28, 20.14], [1.39, 1.66, 20.94], [3.84, 3.58, 20.94], [2.62, 0.0, 21.87], [0.0, 2.62, 21.79], [0.96, 3.92, 22.88], [4.3, 1.31, 22.88], [1.7, 1.17, 23.75], [3.56, 4.05, 23.74], [0.0, 5.24, 24.58], [2.63, 2.62, 24.56], [1.27, 3.6, 25.53], [4.0, 1.66, 25.53], [3.93, 3.94, 37.55], [5.24, 2.63, 35.93], [3.93, 3.94, 34.25], [5.24, 2.63, 32.6], [3.93, 3.93, 30.96], [5.24, 2.63, 29.27], [3.93, 3.96, 27.68], [1.31, 3.94, 37.55], [2.62, 2.63, 35.93], [1.31, 3.94, 34.25], [2.62, 2.63, 32.6], [1.31, 3.94, 30.94], [2.62, 2.63, 29.27], [1.31, 3.95, 27.6], [3.93, 1.32, 37.55], [5.24, 0.01, 35.93], [3.93, 1.32, 34.25], [5.24, 0.01, 32.6], [3.93, 1.32, 30.94], [5.24, 0.01, 29.28], [3.93, 1.3, 27.59], [1.31, 1.32, 37.55], [2.62, 0.01, 35.93], [1.31, 1.32, 34.25], [2.62, 0.01, 32.6], [1.31, 1.32, 30.95], [2.62, 0.01, 29.28], [1.31, 1.29, 27.68]], "relaxed_positions_A": [[4.13, 3.94, 7.25], [1.11, 1.3, 7.25], [2.62, 2.62, 8.25], [5.24, 0.0, 8.05], [3.88, 0.94, 9.1], [1.35, 4.3, 9.1], [1.39, 1.71, 10.01], [3.85, 3.54, 10.01], [2.62, 0.0, 10.91], [5.24, 2.62, 10.97], [0.95, 4.0, 11.92], [4.29, 1.24, 11.92], [1.66, 1.27, 12.68], [3.57, 3.97, 12.68], [0.0, 0.0, 13.68], [2.62, 2.62, 13.68], [1.27, 3.57, 14.68], [3.97, 1.66, 14.68], [3.97, 4.28, 15.41], [1.27, 0.95, 15.41], [0.0, 2.62, 16.41], [2.62, 0.0, 16.41], [3.57, 1.35, 17.41], [1.66, 3.89, 17.41], [4.28, 3.89, 18.14], [0.95, 1.35, 18.14], [2.62, 2.62, 19.14], [0.0, 0.0, 19.14], [3.89, 0.95, 20.14], [1.35, 4.28, 20.14], [1.38, 1.66, 20.9], [3.86, 3.58, 20.89], [2.62, -0.0, 21.9], [-0.0, 2.62, 21.82], [0.9, 4.01, 22.79], [4.34, 1.23, 22.79], [1.73, 1.24, 23.74], [3.52, 4.0, 23.73], [0.0, 5.24, 24.53], [2.62, 2.62, 24.79], [1.16, 3.61, 25.49], [4.09, 1.64, 25.49], [3.93, 3.94, 37.66], [5.24, 2.63, 36.04], [3.93, 3.94, 34.36], [5.24, 2.63, 32.71], [3.93, 3.94, 31.02], [5.24, 2.63, 29.3], [3.92, 3.95, 27.7], [1.31, 3.94, 37.66], [2.62, 2.63, 36.04], [1.31, 3.94, 34.36], [2.62, 2.63, 32.71], [1.31, 3.94, 31.01], [2.62, 2.63, 29.3], [1.31, 3.96, 27.64], [3.93, 1.32, 37.66], [5.24, 0.01, 36.04], [3.93, 1.32, 34.36], [5.24, 0.01, 32.71], [3.93, 1.32, 31.01], [5.24, 0.01, 29.31], [3.93, 1.29, 27.64], [1.31, 1.32, 37.66], [2.62, 0.01, 36.04], [1.31, 1.32, 34.36], [2.62, 0.01, 32.71], [1.31, 1.32, 31.02], [2.62, 0.01, 29.31], [1.32, 1.3, 27.7]], "largest_force_eV_per_A": 0.04}, "notes_on_the_results": {"known_limit": "Against measurements of liquid metals on crystals with a gap, this method's works of separation did worse than predicting no change. They are those of ideal, clean faces, and can be many times the measured ones, above all on diamond, SiC and nitrides. Our DFT code often warns that a k-mesh, which is shifted off Γ, lacks the crystal's symmetry. For 107 bulk crystals with that warning, the HSE06 gaps were within 0.1 eV of VASP's. Its effect on the slabs is untested. "}, "run_times": ["structure search with the learned potential PET-MAD and D3 (70 atoms): 103 s on 16 vCPUs (AMD EPYC).", "r²SCAN+rVV10 potentials and edges of a bulk crystal in our DFT code (12 atoms): 9 s on 16 vCPUs (AMD EPYC).", "HSE06 band edges of a bulk crystal in our DFT code (12 atoms): 11 s on 16 vCPUs (AMD EPYC).", "r²SCAN+rVV10 relaxation of a slab in our DFT code, 3 runs (28 to 70 atoms): 34 to 219 s each on 16 vCPUs (AMD EPYC).", "r²SCAN+rVV10 single point of a slab in our DFT code, 3 runs (28 to 70 atoms): 23 to 149 s each on 16 vCPUs (AMD EPYC)."]}